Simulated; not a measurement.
{"formula": "Zr5S8", "space_group": "R-3m", "property": "phonon spectrum", "method": {"name": "harmonic phonons by finite displacements in r²SCAN", "program": "Our DFT code for the forces and phonopy 4.13 for the interpolation, with our own scripts for the force constants and sums", "known_error": "In our tests of r²SCAN, 11 of 136 crystals with a measured structure had an imaginary mode, and in 7 crystals whose lowest mode was at 20i to 73i cm⁻¹, VASP's lay within 9 cm⁻¹ of it."}, "notes": ["The force constants are from frozen waves at 4 distinct wavevectors, on a superlattice that is at least 14 Å across.", "The electrons are smeared by 0.15 eV, which weakens any anomaly that comes from the Fermi surface.", "The zone's boundary is listed only where a wave doubles the cell.", "In a metal an imaginary mode can depend on the functional: in our test on a compound without moments, one of about 70i cm⁻¹ in r²SCAN was a real 75 in PBEsol.", "The k-points can move a metal's low modes far: in our tests a denser mesh raised one by half in one metal, and made a large imaginary one real in another.", "The dispersion's lines are in the reciprocal axes of the conventional cell, and run from Γ up to the wave that doubles the primitive cell. A point with * is interpolated, which is least sure for the lowest branches, and can make a real mode imaginary.", "A negative frequency is an imaginary one.", "Wavevectors q are in the reciprocal axes of the conventional cell."], "caution": "Some of these results are doubtful; see the notes after them.", "values": {"has_imaginary_modes": true, "most_imaginary_frequency_cm-1": -73, "most_imaginary_at": "q = (0, 1/2, 1)", "highest_frequency_cm-1": 377, "optical_frequencies_at_gamma_cm-1": [81, 87, 87, 103, 103, 103, 126, 126, 143, 145, 145, 169, 233, 233, 239, 242, 242, 251, 253, 253, 269, 269, 272, 295, 295, 300, 304, 304, 316, 326, 326, 338, 338, 339, 346, 377], "frequencies_at_zone_boundary_cm-1": {"q = (0, 1/2, 1)": [-73, 66, 76, 79, 83, 97, 98, 102, 105, 106, 116, 126, 127, 154, 160, 228, 238, 241, 249, 255, 259, 262, 264, 272, 273, 278, 283, 286, 289, 291, 294, 309, 320, 324, 327, 327, 332, 343, 359], "q = (0, 0, 3/2)": [56, 56, 86, 89, 100, 100, 100, 113, 113, 126, 126, 135, 135, 141, 168, 233, 233, 242, 242, 242, 253, 267, 267, 268, 268, 271, 286, 286, 296, 296, 300, 304, 322, 322, 341, 341, 344, 351, 357], "q = (1/2, 0, 1/2)": [68, 79, 88, 94, 96, 100, 100, 109, 109, 119, 126, 130, 133, 139, 154, 230, 246, 250, 251, 251, 255, 259, 261, 268, 269, 276, 284, 286, 289, 294, 295, 310, 326, 326, 330, 333, 343, 347, 352]}, "dispersion_cm-1": {"(ζ, 0, 0)": {"ζ = 0": [0, 0, 0, 81, 87, 87, 103, 103, 103, 126, 126, 143, 145, 145, 169, 233, 233, 239, 243, 243, 251, 253, 253, 269, 269, 272, 295, 295, 300, 304, 304, 316, 326, 326, 338, 338, 339, 346, 377], "ζ = 3/4*": [58, 64, 66, 82, 96, 97, 100, 105, 110, 121, 127, 131, 135, 148, 161, 231, 242, 243, 245, 245, 253, 261, 262, 268, 274, 275, 282, 290, 294, 296, 296, 307, 323, 324, 337, 337, 337, 347, 359], "ζ = 3/2": [-73, 66, 76, 79, 83, 97, 98, 102, 105, 106, 116, 126, 127, 154, 160, 228, 238, 241, 249, 255, 259, 262, 264, 272, 273, 278, 283, 286, 289, 291, 294, 309, 320, 324, 327, 327, 332, 343, 359]}, "(ζ, ζ, 0)": {"ζ = 0": [0, 0, 0, 81, 87, 87, 103, 103, 103, 126, 126, 143, 145, 145, 169, 233, 233, 239, 243, 243, 251, 253, 253, 269, 269, 272, 295, 295, 300, 304, 304, 316, 326, 326, 338, 338, 339, 346, 377], "ζ = 1/3*": [15, 73, 81, 84, 92, 93, 97, 100, 113, 116, 117, 126, 141, 142, 153, 236, 242, 244, 251, 253, 255, 259, 265, 265, 278, 280, 281, 283, 290, 290, 293, 315, 316, 326, 327, 329, 337, 347, 352], "ζ = 1/2": [-73, 66, 76, 79, 83, 97, 98, 102, 105, 106, 116, 126, 127, 154, 160, 228, 238, 241, 249, 255, 259, 262, 264, 272, 273, 278, 283, 286, 289, 291, 294, 309, 320, 324, 327, 327, 332, 343, 359]}, "(0, 0, ζ)": {"ζ = 0": [0, 0, 0, 81, 87, 87, 103, 103, 103, 126, 126, 143, 145, 145, 169, 233, 233, 239, 243, 243, 251, 253, 253, 269, 269, 272, 295, 295, 300, 304, 304, 316, 326, 326, 338, 338, 339, 346, 377], "ζ = 3/4*": [41, 41, 61, 84, 94, 94, 101, 105, 105, 127, 127, 141, 141, 142, 168, 233, 233, 241, 243, 243, 252, 256, 256, 271, 271, 272, 290, 290, 299, 300, 300, 311, 324, 324, 339, 339, 340, 348, 369], "ζ = 3/2": [56, 56, 86, 89, 100, 100, 100, 113, 113, 126, 126, 135, 135, 141, 168, 233, 233, 242, 242, 242, 253, 267, 267, 268, 268, 271, 286, 286, 296, 296, 300, 304, 322, 322, 341, 341, 344, 351, 357]}}, "density_of_states": {"bin_width_cm-1": 20, "percent_of_modes": [0, 1, 2, 4, 9, 9, 7, 5, 1, 0, 0, 4, 14, 10, 12, 3, 12, 5, 1], "percent_imaginary": 0.7}, "mean_frequency_cm-1": null, "zero_point_energy_meV_per_atom": null, "vibrational_entropy_J_per_K_mol_atoms": null, "isochoric_heat_capacity_J_per_K_mol_atoms": null}, "structure": {"cell": {"a": 7.28, "c": 17.972}, "sites": [["Zr", "3a", 0, 0, 0], ["Zr", "3b", 0, 0, 0.5], ["Zr", "9d", 0.5, 0, 0.5], ["S", "6c", 0, 0, 0.2473], ["S", "18h", 0.1649, 0.8351, 0.5854]], "relaxed_in": "r²SCAN", "starting_structure": "a guess, made by putting other elements into another crystal's structure, and relaxing or resizing it with learned potentials"}, "ground_state": {"method": "r²SCAN", "program": "our DFT code", "energy_above_hull_meV_per_atom": 0, "magnetic_order": "none"}, "notes_on_the_results": {"notes": ["The imaginary modes weren't calculated again with more k-points, although too few can make one where the bands are steep.", "There are imaginary modes at 1 of the 4 wavevectors that were calculated. The lowest calculated mode is 73i cm⁻¹ at q = (0, 1/2, 1). It has 94% of its kinetic energy on Zr. Zr moves furthest. So the crystal, as calculated, would distort at 0 K, unless zero-point motion prevents it. Heat can make such a structure stable, which harmonic phonons can't show.", "The sums over the modes don't count as values, since they need every mode to be real. With every imaginary mode, which is 0.7% of all, taken as a real one of the same size, the sums over the zone give a mean frequency of 218 cm⁻¹, a zero-point energy of 40.5 meV per atom, and at 298 K an entropy of 28.4 and a heat capacity of 22.4 J/(K·mol of atoms). The lowest gap in the spectrum runs from 169 to 228 cm⁻¹.", "The remaining notes are on the crystal's structure and ground state.", "Learned potentials relaxed some other structures of this formula and put them higher, and DFT didn't calculate them, so one may still be lower."]}, "run_times": {"this_property": ["Our DFT code, r²SCAN single point, 46 runs: from 9 s (13 atoms, 400 k-points) to 2.5 min (26 atoms, 200 k-points) on 16 vCPUs, summing to 50 min.", "phonopy, phonon spectrum and thermal properties from given force constants (13 atoms): 2 s on 4 vCPUs (Intel Xeon).", "phonopy, phonon density of states from given force constants (13 atoms): 1 s on 4 vCPUs (Intel Xeon).", "phonopy, phonon dispersion from given force constants (13 atoms): 2 s on 4 vCPUs (Intel Xeon).", "Together these used 13 vCPU-hours."]}}